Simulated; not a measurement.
{"formula": "TaNb12Ir3", "space_group": "Pmmm", "property": "plasma frequency and Fermi velocity", "method": {"name": "r²SCAN", "program": "The DFT code and BoltzTraP2 26.3.1", "known_error": "In our tests on 28 metals, its plasma frequencies missed the measured ones by 13% in the median and were mostly too high, most of all in the magnets Fe and FeSn, at 1.7 and 2.6 times the measured."}, "notes": ["BoltzTraP2 interpolated the bands from 2347 irreducible k-points. The sums over the Fermi surface are at 300 K, without spin–orbit coupling. The plasma frequency is Drude's, unscreened. All electrons are taken to have one mean free path λ, which isn't calculated. Correlations that make electrons heavier are left out."], "structure": {"cell": {"a": 5.167, "b": 5.179, "c": 10.39}, "sites": [["Ta", "1a", 0, 0, 0], ["Nb", "2k", 0.2532, 0.5, 0], ["Nb", "2l", 0.25, 0.5, 0.5], ["Nb", "2s", 0.5, 0, 0.131], ["Nb", "2s", 0.5, 0, 0.379], ["Nb", "4u", 0, 0.2512, 0.2521], ["Ir", "1c", 0, 0, 0.5], ["Ir", "2t", 0.5, 0.5, 0.2528]], "relaxed_in": "r²SCAN", "starting_structure": "a guess, made by putting other elements into another crystal's structure, and relaxing or resizing it with learned potentials"}, "values": {"plasma_frequency_eV": 3.27, "rms_fermi_velocity_1e5_m_per_s": 3.17, "resistivity_times_mean_free_path_1e-16_ohm_m2": 16.0, "lowest_plasma_frequency_eV": 2.55, "highest_plasma_frequency_eV": 3.62, "resistivity_times_mean_free_path_along_best_axis_1e-16_ohm_m2": 13.3, "resistivity_times_mean_free_path_along_worst_axis_1e-16_ohm_m2": 24.5}, "ground_state": {"method": "r²SCAN", "program": "dft", "energy_above_hull_meV_per_atom": 6, "magnetic_order": "none"}, "notes_on_the_results": {"notes": ["The plasma frequency is 3.62 eV along b, 3.53 along a and 2.55 along c, with a root mean square of 3.27. On their own k-mesh, these sums have 0.71 states per eV and atom at the Fermi level.", "The resistivity times λ is 13.3 × 10⁻¹⁶ Ω m² along b, 14.1 along a and 24.5 along c, with a harmonic mean of 16.0."]}, "run_times": {"this_property": ["r²SCAN single point with band energies, 11 runs (16 atoms, 180 k-points): from 14 s (bands at 64 k-points) to 79 s (bands at 320 k-points) on 16 vCPUs (AMD EPYC), summing to 7.1 min.", "BoltzTraP2, band interpolation and Boltzmann transport, 5 runs (16 atoms): from 4 s (10 bands, 64 irreducible k-points) to 30 s (11 bands, 2,347 irreducible k-points) on 4 vCPUs (AMD EPYC), summing to 50 s.", "Together these used 1.9 vCPU-hours."]}}